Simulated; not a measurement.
{"formula": "InCr5Se8", "space_group": "Cm", "property": "surface energy and band edges", "of": {"face": "(3 0 -2)", "terminations": ["Se (out of InSe3), with Cr (out of CrSe) at 0.34 Å, Se (out of Cr2Se) at 0.59 Å, half a plane of Se at 0.85 Å, 2 Se (out of InSe3) at 2.13 Å, Cr at 2.28 Å, Cr (out of CrSe) at 2.39 Å, Cr at 2.50 Å, CrSe (out of Cr2Se) at 2.68 Å, Se at 2.79 Å, half a plane of Se at 2.91 Å, 3 Se (out of InSe3) at 4.18 Å and Cr at 4.34 Å beneath it as cut", "In (out of InSe3), with half a plane of Se at 1.31 Å, Cr (out of Cr2Se) at 1.64 Å, Se (out of CrSe) at 1.87 Å, InSe (out of InSe3) at 2.10 Å, half a plane of Se at 3.37 Å, Se at 3.50 Å, 2 Cr (out of Cr2Se) at 3.64 Å, Cr at 3.80 Å, Se (out of CrSe) at 3.93 Å, Cr at 4.02 Å, InSe2 (out of InSe3) at 4.14 Å and 2 Se at 5.44 Å beneath it as cut"]}, "method": {"name": "r²SCAN on a slab", "program": "dft"}, "notes": ["The cut isn't flat, but goes round some atoms.", "The cut breaks 5.4 Cr–Se (2.48 to 2.57 Å) and 5.4 In–Se (3.31 Å) bonds per nm², for the two new faces together.", "The slab's two sides differ, so its energy and stress are their means, and any pair of numbers is in the order of the terminations.", "The slab is bare and stoichiometric. A learned potential (PET-OMat) chose its cut.", "The remaining notes are on the crystal's structure and ground state.", "r²SCAN can choose the wrong magnetic order, or give one to a crystal that really has none."], "caution": "Some of these results are doubtful; see the notes after them.", "structure": {"cell": {"a": 19.065, "b": 3.656, "c": 9.079, "beta": 105.31}, "sites": [["In", "2a", 0, 0, 0], ["Cr", "2a", 0.1276, 0, 0.4666], ["Cr", "2a", 0.1737, 0, 0.8247], ["Cr", "2a", 0.4682, 0, 0.4909], ["Cr", "2a", 0.7649, 0, 0.1588], ["Cr", "2a", 0.8127, 0, 0.5198], ["Se", "2a", 0.045, 0, 0.6417], ["Se", "2a", 0.2318, 0, 0.3382], ["Se", "2a", 0.2973, 0, 0.0021], ["Se", "2a", 0.3867, 0, 0.6706], ["Se", "2a", 0.5531, 0, 0.314], ["Se", "2a", 0.6394, 0, 0.9819], ["Se", "2a", 0.7078, 0, 0.6492], ["Se", "2a", 0.8924, 0, 0.3397]], "relaxed_in": "r²SCAN", "starting_structure": "a guess, made by putting other elements into another crystal's structure, and relaxing or resizing it with learned potentials", "slab": {"atoms": 126, "thickness_A": 18.5, "surface_cell": {"a": 3.66, "b": 40.59, "gamma": 90.0}}}, "values": {"mean_surface_energy_J_per_m2": null, "ionisation_energy_eV": null, "electron_affinity_eV": null}, "ground_state": {"method": "r²SCAN", "program": "dft", "energy_above_hull_meV_per_atom": 15, "magnetic_order": "ferromagnetic"}, "notes_on_the_results": {"notes": ["As cut, the slab seems to have an electric field inside, from a polar cut or from charge that passes between its sides, and it wasn't relaxed. Another termination of this face needn't have one. Such a field tilts a slab's levels, and makes its energy depend on its thickness. So its figures are unreliable, and none is given as a value.", "The remaining notes are on the crystal's structure and ground state.", "The gap depends on the magnetic order: on the k-points of the final runs in r²SCAN, an order with opposed spins at +3.2 meV per Cr has a gap about 0.4 eV wider than the given order's.", "Without a U, the gap in r²SCAN of a compound with moments on an open d shell can be several times too narrow."], "on_the_method": {"known_error": "None applies, since it gives no value."}}, "run_times": {"this_property": ["The learned potential PET-OMat, first guess at the structure, which DFT may not use (14 atoms): 8 s on 4 vCPUs (Intel Xeon).", "The learned potential PET-OMat, screening and relaxations of candidate slabs, 5 runs (at most 96 atoms): from 86 s (1 face) to 4.8 min (15 faces) on 16 vCPUs, summing to 11 min.", "r²SCAN single point, 27 runs (spin-polarised): from 33 s (14 atoms, 136 k-points) to 13 min (126 atoms, 8 k-points, cell with vacuum) on 16 vCPUs, summing to 2.2 h.", "r²SCAN single point, 4 runs (spin-polarised, cell with vacuum): from 10 min (126 atoms, 18 k-points) to 47 min (126 atoms, 30 k-points) on 32 vCPUs (Intel Xeon), summing to 96 min.", "r²SCAN relaxation in a fixed cell, 7 runs (spin-polarised, cell with vacuum): from 2.4 min (42 atoms, 20 k-points, 2 steps) to 8.8 min (84 atoms, 7 k-points, 5 steps) on 16 vCPUs, summing to 41 min.", "r²SCAN relaxation in a fixed cell (126 atoms, 8 k-points, spin-polarised, cell with vacuum, 11 steps): 9.4 min on 32 vCPUs (AMD EPYC).", "HSE06 single point with band energies, 2 runs (14 atoms, 36 k-points, bands at 6 k-points, spin-polarised): 1.7 to 2.3 min each on 16 vCPUs (AMD EPYC).", "PBEsol+U single point, 6 runs (14 atoms, 10 k-points, spin-polarised): 20 to 25 s each on 4 vCPUs (AMD EPYC), summing to 2.4 min.", "PBEsol+U search for the lowest filling of the orbitals (14 atoms, 10 k-points, spin-polarised, light settings): 24 s on 4 vCPUs (AMD EPYC).", "r²SCAN single point with band energies (14 atoms, 36 k-points, bands at 1 k-point, spin-polarised): 30 s on 4 vCPUs (AMD EPYC).", "r²SCAN single point with band energies (14 atoms, 80 k-points, bands at 1 k-point, spin-polarised): 23 s on 16 vCPUs (AMD EPYC).", "HSE06 single point (42 atoms, 12 k-points, spin-polarised, cell with vacuum): 18 min on 16 vCPUs (AMD EPYC).", "Together these used 111 vCPU-hours.", "These runs were for 8 cuts of its faces together."]}}